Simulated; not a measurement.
{"material": "amorphous Ge₂₀Sb₉Te₄₁.₉S₂₉.₁", "family": "chalcogenide glasses", "design": {"Ge": 20, "As": 0, "Sb": 9, "Si": 0, "Ga": 0, "chalcogens": {"Te": 59, "S": 41}}, "nominal_atomic_percent": {"Ge": 20, "Sb": 9, "Te": 41.89, "S": 29.11}, "method": "One small cell of this glass, which a learned potential quenched from the melt. r²SCAN-D3 in the DFT code relaxed the atoms without spin, in a cell whose volume the potential had set, and HSE06 was run on the result. A gap lies between a cell's highest filled and lowest empty levels at Γ. The gap without tail states leaves about four orbitals per hundred atoms out of each band. The formation energy is from the elements' crystals, with no correction. The quench is many orders of magnitude faster than any real melt's, and the glass has no hydrogen or pores, so a deposited film may be denser or lighter. This composition may crystallise or unmix when it is really melted. In tests r²SCAN-D3 lowered the potential's resting cells by 20 to 75 meV/atom, so the potential's structures are approximate.", "check_against_measurements": "None of these values has been checked against measurements.", "atoms_in_the_cell": {"Ge": 16, "S": 23, "Sb": 8, "Te": 34}, "shows_crystalline_order": false, "formation_energy_ev_per_atom": -0.078, "r2scan_gap_ev": 0.506, "r2scan_gap_without_tail_states_ev": 1.244, "hse06_gap_ev": 0.77, "hse06_gap_without_tail_states_ev": 1.63, "relaxation": {"converged": true, "steps": 25, "energy_change_ev": -2.4, "largest_force_left_ev_per_angstrom": 0.046}, "structure_from_the_learned_potential": {"cubic_cell_side_angstrom": 13.795, "positions_angstrom": {"Ge": [[13.769, 3.015, 12.414], [7.957, 0.541, 2.604], [4.002, 5.941, 6.112], [11.451, 4.273, 9.997], [5.895, 8.161, 4.884], [5.901, 1.986, 0.167], [9.185, 1.863, 8.128], [12.092, 6.964, 4.157], [8.209, 9.497, 8.259], [13.619, 6.328, 7.098], [6.778, 5.193, 13.448], [9.217, 3.018, 4.726], [6.322, 2.626, 10.24], [10.083, 12.482, 1.619], [5.524, 0.556, 7.623], [11.199, 3.79, 2.456]], "S": [[5.984, 0.22, 1.584], [8.041, 7.046, 13.367], [7.777, 3.252, 0.175], [12.951, 5.052, 3.425], [0.309, 3.236, 0.791], [9.085, 3.715, 6.863], [8.568, 2.532, 10.208], [7.32, 2.007, 4.165], [3.654, 7.931, 5.1], [12.744, 4.88, 11.834], [9.522, 0.805, 1.016], [9.308, 4.803, 3.431], [3.526, 11.055, 3.417], [1.755, 2.549, 11.157], [5.389, 2.712, 8.193], [11.017, 1.9, 4.093], [6.245, 8.395, 2.685], [12.217, 12.078, 1.83], [8.872, 12.505, 3.541], [4.392, 0.199, 5.729], [11.447, 6.62, 6.252], [11.307, 1.197, 8.25], [13.37, 4.284, 8.448]], "Sb": [[2.291, 10.909, 1.3], [12.494, 2.681, 6.672], [13.295, 0.76, 1.279], [1.38, 0.065, 11.43], [10.37, 6.811, 0.359], [3.909, 2.004, 3.997], [3.081, 9.528, 10.983], [5.824, 10.849, 2.531]], "Te": [[10.151, 8.125, 2.865], [0.223, 10.72, 11.507], [5.024, 5.655, 1.539], [10.549, 10.626, 8.518], [11.019, 9.357, 13.03], [12.428, 0.734, 12.205], [3.709, 3.332, 0.834], [13.678, 10.709, 6.252], [0.227, 8.783, 4.047], [1.341, 0.649, 3.959], [7.962, 13.495, 7.351], [11.002, 11.158, 5.869], [13.285, 7.974, 9.206], [5.714, 8.243, 10.735], [2.351, 6.982, 11.981], [0.766, 0.741, 6.707], [8.357, 6.905, 8.393], [3.27, 6.135, 8.592], [6.969, 10.236, 6.063], [0.05, 12.29, 9.211], [10.685, 6.962, 9.997], [2.406, 8.901, 8.199], [3.348, 11.36, 6.889], [5.422, 0.695, 11.729], [1.965, 7.434, 2.142], [8.816, 10.782, 0.064], [7.138, 10.529, 10.415], [2.434, 4.13, 5.125], [2.225, 13.779, 0.621], [4.132, 12.718, 9.198], [5.445, 4.899, 11.201], [0.39, 7.868, 13.713], [6.581, 5.79, 5.707], [4.662, 10.503, 13.688]]}}, "structure_relaxed_by_dft": {"cubic_cell_side_angstrom": 13.795, "positions_angstrom": {"Ge": [[13.737, 3.318, 12.518], [8.146, 0.402, 2.582], [3.797, 5.809, 5.982], [11.495, 4.468, 9.941], [5.8, 8.041, 4.8], [5.879, 1.792, 0.245], [9.173, 1.957, 8.184], [11.782, 7.12, 4.019], [8.262, 9.385, 7.929], [13.627, 6.34, 6.786], [6.57, 5.071, 13.7], [9.385, 2.933, 4.566], [6.432, 2.669, 10.379], [10.288, 12.407, 1.52], [5.41, 0.626, 7.715], [11.184, 3.918, 2.176]], "S": [[6.132, 0.03, 1.66], [7.833, 6.884, 13.4], [7.688, 3.155, 0.258], [12.726, 5.679, 2.652], [0.44, 3.494, 0.847], [9.117, 3.636, 6.713], [8.644, 2.991, 10.123], [7.546, 1.733, 4.233], [3.576, 7.964, 5.284], [12.566, 5.092, 11.937], [9.647, 0.739, 0.957], [9.276, 4.752, 3.377], [4.095, 11.188, 3.568], [1.672, 2.814, 11.233], [5.363, 2.747, 8.397], [11.298, 2.022, 4.015], [6.029, 8.104, 2.587], [12.439, 12.136, 1.716], [9.055, 12.366, 3.43], [4.478, 0.314, 5.796], [11.463, 6.192, 6.002], [11.302, 1.293, 8.239], [13.364, 4.559, 8.437]], "Sb": [[2.35, 10.59, 1.895], [12.432, 2.878, 6.657], [13.237, 0.864, 1.391], [1.341, 0.269, 11.576], [9.982, 6.749, 0.821], [3.828, 2.155, 3.896], [3.357, 9.139, 11.071], [6.073, 10.581, 2.241]], "Te": [[9.623, 8.297, 3.172], [0.205, 11.019, 11.441], [4.718, 5.369, 1.693], [10.557, 10.625, 8.051], [10.99, 8.981, 13.155], [12.451, 0.969, 12.269], [3.511, 2.977, 0.837], [0.708, 11.074, 7.06], [13.51, 9.099, 4.354], [1.407, 0.581, 4.022], [7.871, 13.544, 7.861], [11.409, 10.779, 5.451], [13.146, 8.316, 8.73], [5.857, 7.953, 10.44], [2.267, 6.838, 12.208], [0.883, 1.106, 6.758], [8.586, 6.784, 7.969], [3.043, 5.534, 8.482], [6.919, 10.171, 5.803], [13.537, 12.564, 9.235], [10.702, 7.14, 9.823], [2.366, 8.186, 8.481], [3.524, 11.064, 7.35], [5.909, 0.489, 11.735], [1.92, 7.779, 2.518], [9.129, 10.938, 13.484], [7.238, 10.325, 10.143], [2.172, 4.373, 4.534], [2.028, 13.734, 0.723], [4.001, 12.877, 9.4], [5.267, 4.73, 11.443], [0.574, 8.201, 0.105], [6.41, 5.692, 5.692], [4.41, 10.545, 13.717]]}}, "run_times": ["a learned potential's quench at 0.5 K/ps in LAMMPS, 4 melts to a run, 4 runs (399 to 401 atoms): 7,702 to 8,303 s each on 4 vCPUs (AMD EPYC).", "a learned potential's quench of 6 small cells in LAMMPS (82 atoms): 253 s on 4 vCPUs (AMD EPYC).", "r²SCAN-D3 relaxation, 6 runs (78 to 82 atoms): 109 to 722 s each on 16 vCPUs (AMD EPYC, Intel Xeon).", "r²SCAN-D3 single point, 6 runs (78 to 82 atoms): 8 to 36 s each on 16 vCPUs (AMD EPYC, Intel Xeon).", "HSE06 single point, 6 runs (78 to 82 atoms): 48 to 117 s each on 16 vCPUs (Intel Xeon)."]}